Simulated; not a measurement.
{"material": "P-3m1 CaCd₂P₂(10-11) on I4/mcm SrS₂(100)", "family": "junctions of semiconductors and insulators", "design": {"substrate": "SrS2", "film": "CaCd2P2", "fit": 1}, "method": "One abrupt interface between two stoichiometric slabs in vacuum, at 0 K, with the film strained to the substrate. Indices are on the axes of each space group's standard setting. Each crystal was relaxed beforehand in r²SCAN+rVV10 in VASP. The learned potential PET-MAD ranked its faces and endings, and with D3 chose the arrangement, and but for magnetic metals and some other magnets set the film's thinning and inner displacements and each slab's far face, which DFT holds as they are. r²SCAN+rVV10 in our DFT code (PAW, 480 eV, dipole correction) relaxed up to 6 Å on each side of the interface, and the same atoms of each slab alone, for up to three pairs of endings. The values are those of the pair with the highest work of separation less the cost of its two cuts, which is the potential's less what the bare slabs gain in DFT. Band edges are those of the unstrained bulk crystals in HSE06, plus any spin–orbit shift from r²SCAN in VASP, lined up by the atoms' potentials in each slab's middle, and followed to the interface along any field there.", "check_against_measurements": {"summary": "The valence offsets were compared with published measurements on 103 pairs, whatever face was measured, and the conduction offsets on 40, many of them derived from measured gaps. They were 0.91 and 0.93 eV off (root mean square). Half of the valence offsets were within 0.38 eV, but 19 missed by over 1 eV, and the worst by 3.9 eV. Sorted afterwards, those with a face that is said to be made neutral by a partly filled plane, or with a warning of a field, did no better than predicting no change, and those with a gap of over 6 eV were about 1.2 eV off. The work and the dipole are unchecked. About a fifth of the library was added after this comparison: most of its magnets, ordered alloys and semimetals, every crystal of over 24 atoms, and those with Pr, Nd or a noble gas.", "properties": {"valence offset": {"bar": "missed, with a mean error in a change of 0.92 eV, against a bar of 0.35 and 1.76 for predicting no change", "least_change_taken_as_resolved": "0.95 eV"}, "conduction offset": {"bar": "missed, with a mean error in a change of 0.70 eV, against a bar of 0.35 and 1.42 for predicting no change", "least_change_taken_as_resolved": "0.95 eV"}}}, "known_limit": "Our DFT code often warns that a k-mesh, which is shifted off Γ, lacks the crystal's symmetry. For 107 bulk crystals with that warning, the HSE06 gaps were within 0.1 eV of VASP's. Its effect on the slabs is untested.", "warnings": ["Nothing tests how far the two crystals would react in time, or whether this interface could be grown. Other faces, endings or oxygen contents can give very different values."], "substrate": {"formula": "SrS2", "space_group": "I4/mcm", "lattice_lengths_A": [6.103, 6.103, 7.635], "face": "(100)", "cells_in_the_ending": 1, "outer_planes_before_relaxing": "S₂, Sr₂ at 0.7 Å, S₂ at 1.5 Å", "on_the_relaxed_bare_face": "each element's outermost atom lies at a depth of 0.0 Å for S and 0.9 Å for Sr", "hse06_gap_eV": 2.38, "r2scan_rvv10_gap_without_spin_orbit_coupling_eV": 1.68, "spin_orbit_coupling_included": true, "bare_ionisation_energy_eV": 4.91, "bare_electron_affinity_eV": 2.53}, "film": {"formula": "CaCd2P2", "space_group": "P-3m1", "lattice_lengths_A": [4.277, 4.277, 7.011], "face": "(10-11)", "cells_in_the_ending": 1, "outer_planes_before_relaxing": "Cd, P at 0.7 Å, Ca at 1.0 Å, P at 1.3 Å", "on_the_relaxed_bare_face": "each element's outermost atom lies at a depth of 0.0 Å for Cd, 0.3 Å for P and 0.8 Å for Ca", "note": "The lattice lengths are the unstrained crystal's, and the bare levels the strained film's.", "hse06_gap_eV": 1.62, "r2scan_rvv10_gap_without_spin_orbit_coupling_eV": 1.33, "spin_orbit_coupling_included": true, "bare_ionisation_energy_eV": 4.1, "bare_electron_affinity_eV": 2.49}, "fit": "3 cells of CaCd₂P₂(10-11) on 2 of SrS₂(100), with [01-1-1] along [011], in 93.2 Å² and 177 atoms; the film is strained by −3.7% and −4.9% in the plane and +3.3% along its normal", "values": {"valence_offset_eV": 0.87, "conduction_offset_eV": 0.12, "work_of_separation_J_per_m2": 0.62, "shortest_distance_across_A": 2.54, "interface_dipole_eV": 0.07, "alignment": "between types I and II, as the two conduction edges are nearly level"}, "standard_errors": {}, "definitions": {"valence_offset_eV": "The film's valence edge less the substrate's.", "conduction_offset_eV": "The film's conduction edge less the substrate's.", "work_of_separation_J_per_m2": "The energy to part the interface into two relaxed slabs, with the film still strained.", "shortest_distance_across_A": "The shortest distance between an atom of the substrate and one of the film.", "interface_dipole_eV": "How far joining raises the film's levels against the substrate's, from where a common vacuum level puts them."}, "search": ["the learned potential PET-MAD, with D3's dispersion, relaxed 32 placings, and has a work of separation of 0.68 J/m² for this one", "SrS₂ ends, before relaxing and in one cell of its face, in S₂, Sr₂ at 0.7 Å, S₂ at 1.5 Å", "CaCd₂P₂ ends, before relaxing and in one cell of its face, in Cd, P at 0.7 Å, Ca at 1.0 Å, P at 1.3 Å"], "other_endings": [], "bonding": "shortest distance across 2.54 Å (Cd–S, the film's atom first); contacts within 1.17 times their covalent radii and 0.7 Å of both atoms' shortest: Cd–S 2.1 per nm² at 2.54–2.69 Å, Ca–S 2.1 per nm² at 2.84–2.96 Å, P–Sr 1.1 per nm² at 3.22 Å, Cd–Sr 2.1 per nm² at 3.47–3.81 Å", "structure": {"cell_A": [[6.103, 7.635, 0.0], [-6.103, 7.635, 0.0], [0.0, 0.0, 56.0]], "symbols": "S S Sr Sr S S S S Sr Sr S S S S Sr Sr S S S S Sr Sr S S S S Sr Sr S S S S Sr Sr S S S S Sr Sr S S S S Sr Sr S S S S Sr Sr S S S S Sr Sr S S S S Sr Sr S S S S Sr Sr S S Cd P Ca P Cd Cd P Ca P Cd Cd P Ca P Cd Cd P Ca P Cd Cd P Ca P Cd Cd P Ca P Cd Cd P Ca P Cd Cd P Ca P Cd Cd P Ca P Cd Cd P Ca P Cd Cd P Ca P Cd Cd P Ca P Cd Cd P Ca P Cd Cd P Ca P Cd Cd P Ca P Cd Cd P Ca P Cd Cd P Ca P Cd Cd P Ca P Cd Cd P Ca P Cd Cd P Ca P Cd Cd P Ca P Cd", "substrate_atoms": 72, "positions_from_the_learned_potential_A": [[-5.21, 7.64, 7.58], [-0.89, 11.45, 7.58], [3.06, 5.73, 8.47], [-3.05, 9.55, 8.47], [5.44, 7.64, 9.01], [0.67, 3.82, 9.01], [-2.35, 11.45, 10.69], [-3.75, 7.64, 10.69], [0.0, 1.91, 11.39], [0.0, 5.73, 11.39], [2.28, 3.82, 12.2], [3.83, 7.64, 12.2], [-5.36, 7.64, 13.73], [-0.74, 11.45, 13.73], [3.05, 5.73, 14.47], [-3.05, 9.54, 14.47], [5.36, 7.64, 15.21], [0.74, 3.82, 15.21], [-2.31, 11.45, 16.78], [-3.79, 7.64, 16.78], [0.0, 1.91, 17.52], [-0.0, 5.73, 17.52], [2.31, 3.82, 18.26], [3.79, 7.64, 18.26], [-5.34, 7.63, 19.76], [-0.77, 11.45, 19.84], [3.04, 5.73, 20.59], [-3.06, 9.55, 20.56], [5.41, 7.61, 21.3], [0.72, 3.85, 21.32], [-2.32, 11.47, 23.03], [-3.86, 7.61, 22.8], [0.01, 1.92, 23.53], [-0.05, 5.71, 23.64], [2.16, 3.83, 24.37], [3.93, 7.59, 24.05], [0.89, 7.64, 7.58], [-0.89, 3.82, 7.58], [-3.05, 5.73, 8.47], [3.05, 9.55, 8.47], [-0.66, 7.64, 9.01], [0.67, 11.46, 9.01], [-2.35, 3.82, 10.69], [2.35, 7.64, 10.69], [0.0, 9.54, 11.39], [0.0, 13.36, 11.39], [2.28, 11.45, 12.2], [-2.27, 7.64, 12.2], [0.74, 7.64, 13.73], [-0.74, 3.82, 13.73], [-3.05, 5.73, 14.47], [3.05, 9.54, 14.47], [-0.74, 7.64, 15.21], [0.74, 11.45, 15.21], [-2.31, 3.82, 16.78], [2.31, 7.64, 16.78], [0.0, 9.54, 17.52], [-0.0, 13.36, 17.52], [2.31, 11.45, 18.26], [-2.31, 7.64, 18.26], [0.74, 7.64, 19.82], [-0.76, 3.82, 19.81], [-3.04, 5.72, 20.54], [3.05, 9.53, 20.57], [-0.72, 7.65, 21.35], [0.72, 11.44, 21.33], [-2.3, 3.83, 22.91], [2.17, 7.62, 22.93], [-0.03, 9.58, 23.59], [0.06, 13.34, 23.55], [2.33, 11.46, 24.43], [-2.38, 7.63, 24.31], [-0.06, 9.51, 48.42], [1.98, 8.09, 48.07], [-0.06, 6.14, 47.59], [1.97, 4.19, 47.4], [1.98, 10.61, 46.45], [1.97, 7.82, 45.45], [-0.06, 6.48, 44.63], [1.97, 4.49, 44.28], [1.97, 10.13, 43.92], [-0.06, 8.79, 43.2], [-0.06, 6.09, 42.03], [1.97, 4.78, 41.25], [1.97, 10.43, 40.92], [-0.06, 8.44, 40.6], [1.97, 7.13, 39.82], [1.97, 4.42, 38.65], [1.97, 10.75, 37.87], [-0.06, 8.76, 37.54], [1.98, 6.77, 37.21], [-0.06, 5.46, 36.43], [1.97, 10.39, 35.26], [-0.06, 9.08, 34.48], [1.97, 7.09, 34.15], [-0.06, 5.1, 33.83], [1.97, 3.79, 33.05], [-0.06, 8.73, 31.88], [1.95, 7.35, 31.17], [-0.07, 5.36, 30.82], [-0.04, 11.05, 30.54], [2.01, 9.69, 29.72], [1.95, 6.85, 28.6], [-0.08, 5.62, 27.42], [-0.05, 11.38, 27.72], [1.95, 9.4, 27.19], [-0.06, 8.04, 26.77], [4.01, 9.51, 48.42], [-0.06, 0.46, 48.07], [4.01, 6.14, 47.59], [-0.06, 11.83, 47.4], [-0.06, 2.97, 46.45], [-0.06, 0.19, 45.45], [4.01, 6.48, 44.63], [-0.06, 12.12, 44.28], [-0.06, 2.49, 43.92], [4.01, 8.79, 43.2], [4.01, 6.09, 42.03], [-0.06, 12.42, 41.25], [-0.06, 2.79, 40.92], [4.01, 8.44, 40.6], [-0.06, 14.76, 39.82], [-0.06, 12.06, 38.65], [-0.06, 3.11, 37.87], [4.01, 8.76, 37.54], [-0.06, 14.4, 37.21], [4.01, 5.46, 36.43], [-0.06, 2.76, 35.26], [4.01, 9.08, 34.48], [-0.06, 14.73, 34.15], [4.01, 5.1, 33.83], [-0.06, 11.43, 33.05], [4.01, 8.73, 31.88], [-0.06, 15.08, 31.1], [4.03, 5.42, 30.76], [-2.09, 3.41, 30.45], [-0.06, 2.2, 29.45], [-0.06, 14.7, 28.53], [4.05, 5.69, 27.78], [-2.26, 3.81, 26.92], [-0.02, 1.74, 26.8], [3.91, 7.96, 26.53], [-4.13, 9.51, 48.42], [-2.09, 8.09, 48.07], [-4.13, 6.14, 47.59], [-2.09, 4.19, 47.4], [-2.09, 10.61, 46.45], [-2.09, 7.82, 45.45], [-4.13, 6.48, 44.63], [-2.09, 4.49, 44.28], [-2.09, 10.13, 43.92], [-4.13, 8.79, 43.2], [-4.13, 6.09, 42.03], [-2.09, 4.78, 41.25], [-2.09, 10.43, 40.92], [-4.13, 8.44, 40.6], [-2.09, 7.13, 39.82], [-2.09, 4.42, 38.65], [-2.09, 10.75, 37.87], [-4.13, 8.76, 37.54], [-2.09, 6.77, 37.21], [-4.13, 5.46, 36.43], [-2.09, 10.39, 35.26], [-4.13, 9.08, 34.48], [-2.09, 7.09, 34.15], [1.98, 12.74, 33.83], [-2.09, 3.79, 33.05], [-4.13, 8.73, 31.88], [-2.08, 7.36, 31.16], [-4.14, 5.42, 30.74], [1.96, 3.42, 30.46], [-2.11, 9.71, 29.75], [-2.08, 6.86, 28.59], [-4.17, 5.73, 27.72], [2.09, 3.77, 27.17], [-2.04, 9.45, 27.24], [-3.95, 7.97, 26.4]], "relaxed_positions_A": [[-5.21, 7.64, 7.58], [-0.89, 11.45, 7.58], [3.06, 5.73, 8.47], [-3.05, 9.55, 8.47], [5.44, 7.64, 9.01], [0.67, 3.82, 9.01], [-2.35, 11.45, 10.69], [-3.75, 7.64, 10.69], [0.0, 1.91, 11.39], [0.0, 5.73, 11.39], [2.28, 3.82, 12.2], [3.83, 7.64, 12.2], [-5.36, 7.64, 13.73], [-0.74, 11.45, 13.73], [3.05, 5.73, 14.47], [-3.05, 9.54, 14.47], [5.36, 7.64, 15.21], [0.74, 3.82, 15.21], [-2.31, 11.45, 16.78], [-3.79, 7.64, 16.78], [0.0, 1.91, 17.52], [0.0, 5.73, 17.52], [2.31, 3.82, 18.26], [3.79, 7.64, 18.26], [-5.35, 7.63, 19.75], [-0.75, 11.45, 19.84], [3.05, 5.73, 20.61], [-3.05, 9.56, 20.58], [5.43, 7.61, 21.31], [0.73, 3.85, 21.33], [-2.29, 11.49, 23.02], [-3.85, 7.61, 22.79], [0.0, 1.93, 23.54], [-0.05, 5.72, 23.68], [2.17, 3.83, 24.36], [3.93, 7.58, 24.03], [0.89, 7.64, 7.58], [-0.89, 3.82, 7.58], [-3.05, 5.73, 8.47], [3.05, 9.55, 8.47], [-0.66, 7.64, 9.01], [0.67, 11.46, 9.01], [-2.35, 3.82, 10.69], [2.35, 7.64, 10.69], [0.0, 9.54, 11.39], [0.0, 13.36, 11.39], [2.28, 11.45, 12.2], [-2.27, 7.64, 12.2], [0.74, 7.64, 13.73], [-0.74, 3.82, 13.73], [-3.05, 5.73, 14.47], [3.05, 9.54, 14.47], [-0.74, 7.64, 15.21], [0.74, 11.45, 15.21], [-2.31, 3.82, 16.78], [2.31, 7.64, 16.78], [0.0, 9.54, 17.52], [0.0, 13.36, 17.52], [2.31, 11.45, 18.26], [-2.31, 7.64, 18.26], [0.73, 7.64, 19.81], [-0.74, 3.82, 19.81], [-3.04, 5.73, 20.54], [3.06, 9.53, 20.59], [-0.71, 7.65, 21.36], [0.73, 11.45, 21.35], [-2.29, 3.84, 22.87], [2.17, 7.62, 22.89], [-0.01, 9.58, 23.62], [0.1, 13.35, 23.59], [2.38, 11.42, 24.44], [-2.37, 7.63, 24.29], [-0.07, 9.51, 48.41], [1.96, 8.09, 48.06], [-0.07, 6.13, 47.58], [1.96, 4.19, 47.39], [1.96, 10.61, 46.44], [1.96, 7.82, 45.44], [-0.07, 6.48, 44.61], [1.96, 4.48, 44.26], [1.96, 10.13, 43.91], [-0.07, 8.79, 43.19], [-0.07, 6.09, 42.02], [1.96, 4.78, 41.24], [1.96, 10.42, 40.91], [-0.07, 8.43, 40.58], [1.96, 7.12, 39.8], [1.96, 4.42, 38.63], [1.96, 10.75, 37.85], [-0.07, 8.76, 37.52], [1.96, 6.77, 37.2], [-0.07, 5.46, 36.42], [1.96, 10.39, 35.25], [-0.07, 9.08, 34.47], [1.96, 7.09, 34.14], [-0.07, 5.1, 33.81], [1.96, 3.79, 33.03], [-0.07, 8.72, 31.86], [1.94, 7.35, 31.13], [-0.08, 5.36, 30.85], [-0.06, 11.04, 30.5], [1.98, 9.67, 29.68], [1.91, 6.83, 28.57], [-0.1, 5.62, 27.35], [-0.07, 11.39, 27.68], [1.91, 9.4, 27.11], [-0.1, 8.02, 26.72], [4.0, 9.51, 48.41], [-0.07, 0.46, 48.06], [3.99, 6.13, 47.58], [-0.07, 11.82, 47.39], [-0.07, 2.97, 46.44], [-0.07, 0.18, 45.44], [3.99, 6.48, 44.61], [-0.07, 12.12, 44.26], [-0.07, 2.49, 43.91], [3.99, 8.79, 43.19], [3.99, 6.09, 42.02], [-0.07, 12.41, 41.24], [-0.07, 2.79, 40.91], [4.0, 8.43, 40.58], [-0.07, 14.76, 39.8], [-0.07, 12.06, 38.63], [-0.07, 3.11, 37.85], [3.99, 8.76, 37.52], [-0.07, 14.4, 37.2], [3.99, 5.46, 36.42], [-0.07, 2.75, 35.25], [3.99, 9.08, 34.47], [-0.07, 14.72, 34.14], [4.0, 5.1, 33.81], [-0.07, 11.42, 33.03], [3.99, 8.72, 31.86], [-0.07, 15.07, 31.09], [4.01, 5.41, 30.76], [-2.1, 3.42, 30.39], [-0.07, 2.16, 29.44], [-0.07, 14.67, 28.55], [4.03, 5.71, 27.74], [-2.27, 3.78, 27.02], [-0.05, 1.79, 26.75], [3.91, 7.98, 26.53], [-4.14, 9.51, 48.41], [-2.11, 8.09, 48.06], [-4.14, 6.13, 47.58], [-2.11, 4.19, 47.39], [-2.11, 10.61, 46.44], [-2.11, 7.82, 45.44], [-4.14, 6.48, 44.61], [-2.11, 4.48, 44.26], [-2.11, 10.13, 43.91], [-4.14, 8.79, 43.19], [-4.14, 6.09, 42.02], [-2.11, 4.78, 41.24], [-2.11, 10.42, 40.91], [-4.14, 8.43, 40.58], [-2.11, 7.12, 39.8], [-2.11, 4.42, 38.63], [-2.11, 10.75, 37.85], [-4.14, 8.76, 37.52], [-2.11, 6.77, 37.2], [-4.14, 5.46, 36.42], [-2.11, 10.39, 35.25], [-4.14, 9.08, 34.47], [-2.11, 7.09, 34.14], [1.96, 12.74, 33.81], [-2.11, 3.79, 33.03], [-4.14, 8.72, 31.86], [-2.1, 7.36, 31.12], [-4.15, 5.41, 30.76], [1.95, 3.42, 30.42], [-2.11, 9.69, 29.71], [-2.09, 6.83, 28.57], [-4.2, 5.75, 27.64], [2.07, 3.77, 27.19], [-2.05, 9.47, 27.16], [-3.99, 8.0, 26.4]], "largest_force_eV_per_A": 0.058}, "notes_on_the_results": {"warnings": ["In the slab of CaCd₂P₂, the elements' potentials have shifted from the bulk's by amounts that differ by 0.41 eV, and their mean places its edges."]}, "run_times": ["structure search with the learned potential PET-MAD and D3 (177 atoms): 272 s on 16 vCPUs (AMD EPYC).", "r²SCAN+rVV10 potentials and edges of a bulk crystal in our DFT code, 2 runs (5 to 6 atoms): 5 to 6 s each on 16 vCPUs (AMD EPYC).", "HSE06 band edges of a bulk crystal in our DFT code, 2 runs (5 to 6 atoms): 10 s each on 16 vCPUs (AMD EPYC).", "r²SCAN+rVV10 relaxation of a slab in our DFT code, 3 runs (72 to 177 atoms): 72 to 408 s each on 16 vCPUs (AMD EPYC).", "r²SCAN+rVV10 single point of a slab in our DFT code, 3 runs (72 to 177 atoms): 30 to 151 s each on 16 vCPUs (AMD EPYC)."]}